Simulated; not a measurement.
{"formula": "K10Be4O9", "space_group": "P-1", "property": "Bader charges", "method": {"name": "r²SCAN, with Bader's analysis of the density", "program": "our DFT code", "known_error": "In our tests on over 100 crystals, our DFT code's and VASP's mean charges of an element differed by 0.01 e in the median, and by about 0.3 e at most, in perchlorates, where our DFT code's match a calculation with all the electrons."}, "notes": ["Sites are numbered by element in the order of the structure's list, and are given only where an element's atoms differ by 0.05 e or more.", "A Bader charge is not an oxidation state: in a salt it's usually smaller, and in an alloy it also counts how the atoms share the space.", "Our own script averages the atoms' charges, and gives any maximum of the density on a bond between two like atoms of a non-metal or metalloid to those atoms.", "The remaining notes are on the crystal's structure and ground state.", "The gap in r²SCAN is typically 20 to 30% too narrow, by our tests."], "values": {"mean_charges_e": {"K": 0.8, "Be": 1.73, "O": -1.66}, "charges_of_unlike_sites_e": {"O1": -1.72, "O2": -1.63, "O3": -1.71, "O4": -1.63, "O5": -1.64}, "mean_basin_volumes_Å3": {"K": 19.2, "Be": 1.7, "O": 19.2}}, "structure": {"cell": {"a": 6.393, "b": 8.246, "c": 8.354, "alpha": 115.23, "beta": 108.17, "gamma": 91.96}, "sites": [["K", "2i", 0.0343, 0.0028, 0.3205], ["K", "2i", 0.0853, 0.4526, 0.8349], ["K", "2i", 0.2437, 0.4371, 0.5006], ["K", "2i", 0.3991, 0.2465, 0.0415], ["K", "2i", 0.4356, 0.8829, 0.63], ["Be", "2i", 0.1453, 0.8474, 0.9578], ["Be", "2i", 0.4341, 0.7146, 0.2408], ["O", "1a", 0, 0, 0], ["O", "2i", 0.1818, 0.7554, 0.7668], ["O", "2i", 0.2625, 0.7935, 0.1196], ["O", "2i", 0.3124, 0.196, 0.675], ["O", "2i", 0.3445, 0.5656, 0.2813]], "relaxed_in": "r²SCAN", "starting_structure": "a guess, made by putting other elements into another crystal's structure, and relaxing or resizing it with learned potentials"}, "ground_state": {"method": "r²SCAN", "program": "our DFT code", "energy_above_hull_meV_per_atom": 6, "magnetic_order": "none"}, "run_times": {"this_property": ["Our DFT code, r²SCAN single point with Bader charges (23 atoms, 120 k-points): 22 s on 16 vCPUs (Intel Xeon)."]}}